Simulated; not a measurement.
{"material": "amorphous Si₉₁Sc₉ oxide", "family": "silicate, aluminate and oxynitride glasses", "design": {"Al": 0, "Mg": 0, "Sr": 0, "La": 0, "Y": 0, "Sc": 9, "Ta": 0, "Ti": 0, "nitrogen": 0}, "nominal_atomic_percent": {"Si": 30.8, "Sc": 3.05, "O": 66.16}, "method": "One small cell of this glass, which a learned potential quenched from the melt. r²SCAN in the DFT code relaxed the atoms without spin, in a cell whose volume the potential had set, and HSE06 was run on the result. A gap lies between a cell's highest filled and lowest empty levels at Γ, so tail and defect states count. The formation energy is from the elements' crystals and O₂ and N₂ molecules, with no correction. The quench is many orders of magnitude faster than any real melt's, and the glass has no hydrogen or pores, so a deposited film may be denser or lighter. This composition may crystallise or unmix when it is really melted.", "check_against_measurements": "None of these values has been checked against measurements.", "atoms_in_the_cell": {"O": 53, "Sc": 2, "Si": 25}, "shows_crystalline_order": false, "formation_energy_ev_per_atom": -2.913, "r2scan_gap_ev": 4.491, "hse06_gap_ev": 5.617, "relaxation": {"converged": true, "steps": 5, "energy_change_ev": -0.086, "largest_force_left_ev_per_angstrom": 0.058}, "structure_from_the_learned_potential": {"cubic_cell_side_angstrom": 10.631, "positions_angstrom": {"O": [[3.973, 6.502, 8.086], [5.961, 4.737, 8.505], [2.031, 4.789, 10.143], [1.983, 7.347, 0.549], [6.358, 6.963, 7.224], [2.926, 8.717, 9.315], [7.611, 9.386, 7.867], [8.273, 6.45, 1.254], [8.19, 0.207, 5.631], [6.352, 2.714, 1.12], [8.224, 0.869, 0.406], [3.297, 3.19, 4.424], [4.838, 4.987, 6.068], [5.104, 2.62, 7.422], [8.212, 7.747, 3.364], [4.138, 8.889, 0.987], [8.1, 7.155, 9.184], [9.105, 4.156, 2.385], [10.207, 9.899, 7.027], [6.163, 8.351, 4.794], [9.229, 2.176, 4.109], [9.592, 4.425, 5.098], [0.196, 5.632, 1.217], [8.382, 0.073, 2.969], [3.967, 2.676, 9.924], [7.585, 5.94, 5.278], [2.957, 5.755, 4.516], [9.176, 5.462, 7.501], [2.049, 10.608, 6.107], [10.56, 10.556, 4.528], [1.031, 8.28, 5.473], [0.822, 3.484, 3.437], [1.909, 10.137, 0.656], [8.596, 8.218, 5.851], [3.789, 0.567, 7.945], [9.154, 9.036, 1.179], [3.073, 3.701, 1.85], [5.231, 4.662, 3.446], [8.989, 4.786, 10.174], [6.641, 8.507, 1.277], [0.118, 6.515, 9.382], [6.921, 2.242, 9.211], [4.718, 10.575, 5.42], [5.462, 10.201, 2.88], [7.553, 3.607, 6.798], [2.19, 1.417, 2.566], [3.683, 8.635, 4.03], [2.356, 2.866, 8.259], [10.494, 0.712, 1.564], [5.546, 8.404, 9.095], [1.47, 2.137, 0.101], [3.779, 8.761, 6.944], [5.754, 0.274, 0.293]], "Sc": [[2.775, 7.501, 5.264], [5.003, 3.972, 1.658]], "Si": [[6.782, 1.556, 0.089], [7.57, 7.51, 4.819], [8.072, 7.953, 1.773], [2.363, 3.214, 9.902], [0.661, 9.801, 5.782], [6.959, 7.978, 8.375], [2.332, 2.976, 3.1], [5.045, 9.437, 4.255], [9.27, 5.189, 1.135], [9.237, 5.975, 9.033], [9.093, 0.605, 4.322], [3.583, 10.379, 6.56], [1.406, 0.935, 1.219], [5.273, 5.742, 7.419], [8.449, 4.857, 6.163], [2.704, 8.785, 0.293], [6.489, 3.254, 8.002], [8.643, 9.626, 6.636], [1.132, 6.085, 10.609], [9.874, 3.591, 3.734], [4.111, 4.639, 4.616], [4.09, 8.099, 8.427], [5.502, 9.67, 1.336], [9.061, 0.017, 1.487], [3.849, 2.147, 8.316]]}}, "structure_relaxed_by_dft": {"cubic_cell_side_angstrom": 10.631, "positions_angstrom": {"O": [[3.977, 6.533, 8.102], [5.937, 4.724, 8.53], [2.041, 4.772, 10.12], [2.0, 7.332, 0.519], [6.37, 6.952, 7.253], [2.952, 8.754, 9.321], [7.625, 9.404, 7.852], [8.303, 6.465, 1.259], [8.185, 0.198, 5.601], [6.377, 2.735, 1.09], [8.218, 0.85, 0.377], [3.292, 3.176, 4.458], [4.81, 5.008, 6.1], [5.078, 2.629, 7.393], [8.223, 7.775, 3.367], [4.147, 8.839, 1.014], [8.118, 7.182, 9.188], [9.106, 4.172, 2.391], [10.208, 9.919, 7.007], [6.165, 8.34, 4.799], [9.233, 2.17, 4.095], [9.587, 4.422, 5.108], [0.223, 5.612, 1.212], [8.384, 0.068, 2.94], [3.965, 2.664, 9.896], [7.58, 5.944, 5.256], [2.924, 5.738, 4.512], [9.139, 5.469, 7.507], [2.05, 10.607, 6.06], [10.549, 10.537, 4.509], [1.002, 8.264, 5.494], [0.828, 3.506, 3.436], [1.928, 10.134, 0.671], [8.609, 8.214, 5.855], [3.762, 0.576, 7.913], [9.18, 9.039, 1.168], [3.117, 3.711, 1.902], [5.239, 4.661, 3.504], [8.984, 4.797, 10.186], [6.662, 8.514, 1.276], [0.123, 6.496, 9.374], [6.892, 2.222, 9.19], [4.727, 10.572, 5.418], [5.451, 10.16, 2.892], [7.518, 3.624, 6.791], [2.181, 1.424, 2.579], [3.668, 8.601, 4.077], [2.333, 2.859, 8.239], [10.496, 0.727, 1.56], [5.569, 8.442, 9.072], [1.484, 2.134, 0.103], [3.759, 8.762, 6.934], [5.734, 0.276, 0.323]], "Sc": [[2.738, 7.471, 5.301], [5.03, 3.962, 1.738]], "Si": [[6.776, 1.551, 0.086], [7.58, 7.524, 4.819], [8.099, 7.974, 1.779], [2.36, 3.195, 9.883], [0.66, 9.796, 5.76], [6.985, 7.998, 8.363], [2.337, 2.976, 3.127], [5.029, 9.411, 4.27], [9.29, 5.195, 1.144], [9.229, 5.974, 9.039], [9.092, 0.596, 4.297], [3.571, 10.383, 6.533], [1.416, 0.94, 1.228], [5.272, 5.749, 7.446], [8.435, 4.867, 6.158], [2.716, 8.781, 0.295], [6.462, 3.248, 7.995], [8.656, 9.637, 6.617], [1.14, 6.068, 10.594], [9.875, 3.593, 3.735], [4.079, 4.642, 4.639], [4.105, 8.136, 8.42], [5.506, 9.653, 1.347], [9.068, 0.015, 1.464], [3.825, 2.153, 8.289]]}}, "run_times": ["a learned potential's quench at 7 K/ps in LAMMPS, 4 melts to a run, 4 runs (399 atoms): 3,939 to 4,298 s each on 4 vCPUs (AMD EPYC).", "a learned potential's quench of 6 small cells in LAMMPS (80 atoms): 202 s on 4 vCPUs (AMD EPYC).", "r²SCAN relaxation, 6 runs (80 to 82 atoms): 20 to 46 s each on 16 vCPUs (AMD EPYC, Intel Xeon).", "r²SCAN single point, 6 runs (80 to 82 atoms): 6 to 11 s each on 16 vCPUs (AMD EPYC, Intel Xeon).", "HSE06 single point, 6 runs (80 to 82 atoms): 11 to 22 s each on 16 vCPUs (AMD EPYC, Intel Xeon)."]}